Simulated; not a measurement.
{"formula": "Fr2KScI6", "space_group": "Fm-3m", "property": "Bader charges", "method": {"name": "r²SCAN+rVV10, with Bader's analysis of the density", "program": "our DFT code", "known_error": "In our tests on over 100 crystals, our DFT code's and VASP's mean charges of an element differed by 0.01 e in the median, and by about 0.3 e at most, in perchlorates, where our DFT code's match a calculation with all the electrons."}, "notes": ["A Bader charge is not an oxidation state: in a salt it's usually smaller, and in an alloy it also counts how the atoms share the space.", "Our own script averages the atoms' charges, and gives any maximum of the density on a bond between two like atoms of a non-metal or metalloid to those atoms.", "The values leave out spin–orbit coupling.", "The remaining notes are on the crystal's structure and ground state.", "Nearly all the compounds of Fr from which the hull is built are copies of like elements' compounds, so a missing competing phase is likelier than usual.", "The gap of a halide in r²SCAN+rVV10 is typically 25 to 35% too narrow, by our tests.", "With spin–orbit coupling a gap in r²SCAN+rVV10 is usually too narrow, so it needn't be nearer the real one than the gap without."], "structure": {"cell": {"a": 12.28}, "sites": [["Fr", "8c", 0.25, 0.25, 0.25], ["K", "4a", 0, 0, 0], ["Sc", "4b", 0.5, 0.5, 0.5], ["I", "24e", 0.2665, 0, 0]], "relaxed_in": "r²SCAN+rVV10", "starting_structure": "a guess, made by putting other elements into another crystal's structure, with its cell estimated from like compounds, by learned potentials and a fit to DFT's volumes"}, "values": {"mean_charges_e": {"Fr": 0.87, "K": 0.8, "Sc": 1.82, "I": -0.73}, "mean_basin_volumes_Å3": {"Fr": 50.0, "K": 19.9, "Sc": 11.2, "I": 54.7}}, "ground_state": {"method": "r²SCAN+rVV10", "program": "our DFT code", "energy_above_hull_meV_per_atom": 32, "magnetic_order": "none"}, "run_times": {"this_property": ["Our DFT code, r²SCAN+rVV10 single point with Bader charges (10 atoms, 5×5×5 k-mesh): 57 s on 4 vCPUs (Intel Xeon)."]}}